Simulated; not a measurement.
{"property": "local vibrational modes of a defect", "host": "cubic BN", "formula": "BN", "defect": "an interstitial B", "symbol": "B_i", "charge": "+3", "space_group_of_the_host": "F-43m", "series": ["Local modes of an interstitial atom in cubic BN", "Local modes of B_i in cubic BN, by charge", "Local modes of B_i(+3) across hosts"], "method": "Every value is calculated by DFT, and not measured, in the plane-wave PAW program VASP 6.6.1, and is in the meta-GGA r²SCAN unless it's under another method's name. The cell has 96 sites, on the lattice of r²SCAN in our DFT code, with one mean-value k-point, a cutoff of 500 eV and the PAW files B_GW and N_GW_new. Its charge has a uniform background, and its forces no correction for that. Each run began with a rough one in PBEsol, from neutral atoms, whose mismatch in charge can set off a BRMIX warning there. The form and spin that it starts from were the lowest at this charge in HSE06, in a search of many sites, shapes and spins in our DFT code, in which this charge is stable for some Fermi levels. That leaves out states whose carrier spreads into the host's bands. Such a search misses a lower form in about 4% of cases. r²SCAN relaxed that start, and moved the light atom (B#1) by ±0.02 Å along three axes. The other force constants began as the perfect supercell's in r²SCAN, with guessed springs for new bonds. Those that a local mode needs were then calculated, by further moves along it, until at least 95% of it lay along calculated moves. That analysis is by our own code. To compare methods, the screened hybrid HSE06 and the GGAs PBEsol and RPBE were each set to relax the defect in that cell, and to move one light atom there along its stiffest axis. All keep that one lattice. Each method's own would change its values. There is no dispersion term, spin–orbit coupling, temperature or zero-point expansion of the lattice.", "lab_check": "For modes of heavier atoms, r²SCAN passed a check against 45 measured lines in semiconductors, with none in an oxide. It found no mode for one. Its harmonic values of the rest were 2.0% off on average and 9% at worst, and its changes between defects in one host were 8% off, with the right sign in 269 of the 270 that were over 3%. HSE06 was about 2% off, and PBEsol and RPBE 3 to 4% too low. Over both H and heavier atoms, 45 isotope shifts were 4.6% off. Most of the measured lines were read in abstracts, reviews and tables, and no mode in a gap of the host's bands was among them.", "known_error": "In 95 defects in oxides, nitrides and other crystals with wide gaps, a cell of about twice this size changed local modes by 0.5% on average and 2.6% at most, but for one that relaxed otherwise. A 2×2×2 k-mesh changed those of about 120 defects by 0.2% on average and 3% at most. Harder PAW files at 950 eV changed 115 defects' modes by 0.5% on average and 7% at most. Moving every atom changed three defects' by at most 0.2%. A mode near a band's edge can count as local in one cell and not in another, and one can be missed if it's weakly localised, above all in a gap, or if it lies mostly on a displaced neighbour. Under 1,000 cm⁻¹ HSE06's values, which come from its forces, are now and then rough. ", "definitions": "A local mode here lies outside the perfect crystal's phonon bands (over 1% above their top, or in a gap and 2.5% clear of them), and has at least 30% of its kinetic energy on the light atoms and their neighbours. The defect's other atoms may have modes of their own, which are given apart, and only where they were calculated and lie over 2% above the bands. The point group is that of the atoms within about 3 Å of the defect, to 0.05 Å. Modes that it makes degenerate are given as one, at their mean, since the cell's shape and its k-points can split them, and can lower the point group too. Wavenumbers are harmonic unless they're called anharmonic, and are for each element's commonest isotope. Whether a mode shows in infrared absorption or Raman scattering isn't calculated. A light atom's force constants and own wavenumbers are with every other atom held, along its three principal axes, and aren't lines of a spectrum. Its quartiles are those of the wavenumbers among which its kinetic energy along that axis is shared once all atoms move. Inside the host's bands these are rough, since they rest mostly on the perfect crystal's force constants, and are no sharp lines. A small v is a vacancy.", "structure_in_r²SCAN": {"shape": "One B lies between the sites, with 4 N at 1.52 Å and 6 B at 1.95 to 1.96 Å.", "point_group": "Td", "atoms_Å": {"B#1": "0.000 0.000 0.000", "N#2": "0.875 0.876 -0.875", "N#3": "0.877 -0.876 0.876", "N#4": "-0.880 -0.877 -0.877", "N#5": "-0.880 0.877 0.878", "B#6": "1.951 0.000 0.001", "B#7": "-0.005 -1.955 -0.002", "B#8": "-0.004 0.000 -1.955", "B#9": "-0.005 0.004 1.956", "B#10": "-1.956 -0.001 0.003", "B#11": "-0.004 1.956 0.002"}, "largest_force_left_eV/Å": 0.005}, "electrons_in_r²SCAN": {"net_spin_μB": 0, "least_gap_within_one_spin_at_the_k_point_eV": 5.47, "energies_of_other_net_spins_above_it_unrelaxed_eV": {"2 μB": 5.45}}, "top_of_the_host's_phonon_bands_in_r²SCAN": "1312 cm⁻¹, from the force constants of a perfect cell of 216 sites. Those lack the long-range field of the longest longitudinal optical waves, which may lie higher, or in a gap. Without that field a gap among the optical bands can also close, and a mode in it then isn't listed.", "local_modes": "In r²SCAN none was found about B#1, whose motion is shared among the host's own modes, or only weakly localised.", "light_atoms_in_r²SCAN": [{"atom": "B#1", "neighbours_Å": {"N#2": 1.516, "N#3": 1.518, "N#4": 1.521, "N#5": 1.522, "B#6": 1.951, "B#8": 1.955, "B#7": 1.955, "B#9": 1.956, "B#11": 1.956, "B#10": 1.956}, "principal_axes": [{"axis": "-0.58 -0.56 0.59", "force_constant_eV/Å²": 26.6, "own_wavenumber_cm⁻¹": 811, "quartiles_cm⁻¹": [590, 640, 990]}, {"axis": "-0.81 0.43 -0.39", "force_constant_eV/Å²": 26.2, "own_wavenumber_cm⁻¹": 805, "quartiles_cm⁻¹": [590, 640, 980]}, {"axis": "0.04 0.71 0.71", "force_constant_eV/Å²": 25.8, "own_wavenumber_cm⁻¹": 799, "quartiles_cm⁻¹": [600, 630, 970]}]}], "own_wavenumber_of_B#1_along_its_stiffest_axis": {"by_method_cm⁻¹": {"r²SCAN": 811, "HSE06": 832, "PBEsol": 809, "RPBE": 808}, "methods'_range_as_%_of_their_mean": 2.9}, "bonds_by_method_Å": {"mean from B#1 to N#2, N#3, N#4 and N#5": {"r²SCAN": 1.519, "HSE06": 1.518, "PBEsol": 1.524, "RPBE": 1.525}}, "host_crystal": {"primitive_cell_Å": ["1.8049 -1.8049 0.0000", "-1.8049 0.0000 -1.8049", "1.8049 1.8049 0.0000"], "supercell_matrices": {"96 sites": [[2, -2, 0], [4, 3, 3], [-2, 1, 3]]}}, "run_times": ["r²SCAN relaxation, force constants and local modes, in VASP, in the small cell (97 atoms): 338 s on 16 vCPUs (AMD EPYC).", "HSE06 relaxation and displacements, in VASP, in the small cell (97 atoms): 566 s on 16 vCPUs (AMD EPYC).", "PBEsol relaxation and displacements, in VASP, in the small cell (97 atoms): 149 s on 16 vCPUs (AMD EPYC).", "RPBE relaxation and displacements, in VASP, in the small cell (97 atoms): 193 s on 16 vCPUs (AMD EPYC).", "r²SCAN single point at another spin, in VASP, in the small cell (97 atoms): 158 s on 16 vCPUs (AMD EPYC)."]}